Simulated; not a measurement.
{"film": "amorphous In–Zn oxide (In:Zn = 2:1)", "defect": "an added N₂ molecule", "series": "N₂ molecules in amorphous In–Zn oxide (In:Zn = 2:1), from site to site", "method": "Plane-wave PAW DFT in our DFT code, at the one k-point (¼, ¼, ¼) and at the film's own fixed lattice. r²SCAN found the structures, with the middle of a smooth cutoff at 330 eV in the searches and then at 540 eV. HSE06, DD-PBE0 and HISS are single points at those structures, at 510 eV. DD-PBE0 has 1/ε∞ = 0.246 of exact exchange, by the film's calculated ε∞, and HISS is a double range-separated hybrid. An even number of electrons was relaxed without spin, and then tested for a lower magnetic state in r²SCAN, but not in the hybrids. \"HSE06, relaxed\" is no single point, but has each structure converged again in HSE06. At each charge DFT relaxed starting structures about the site. Where a first round of those gave a form of the wanted sort, with an even number of electrons, a learned potential proposed more. The lowest form of that sort was taken, which needn't be the lowest in the cell. Where hops were searched, it then settled, step by step, into any lower minimum that it reaches with its charge kept, either over less than 0.2 eV or, if that minimum is no hop away, by a way no higher than its lowest hop. The film wasn't annealed about it. Only whole, neutral N₂ was searched. The first starts lay within about 3.5 Å of the chosen O, and were followed wherever they relaxed to. No dispersion correction was added, which would lower a molecule's energy in the film. Its turning and rattling are treated as harmonic vibrations, which is crude in a wide void. A hop moves the defect by over 1.5 Å, or changes which anions are bonded to each other. It keeps its charge all the way, and in r²SCAN has a barrier back of at least 0.15 eV. Ways on which the charge leaves for a band weren't aimed at, and don't count. A hop may only cross the void that it's in, and leaving that can take several times as much, so the lowest doesn't show how mobile it is. It starts beside its cell's widest void, so the barriers to leaving that are probably higher than those between narrower places. A hop's barrier is r²SCAN's highest saddle over the start, with no zero-point energy or correction for images. Where it has several, those within 0.1 eV of that one were tested too, and some lower ones, as where its prefactor is large. Its rate adds the waiting time over any of them that lengthens the wait by a quarter or more in some method. An untested one may still be the slowest. A rate is along that one way, and counts no time in any minimum but the start. A hop's end may fall further. A single hop may be undone, so these aren't the activation energies of diffusion. Climbing-image nudged elastic bands (NEBs) ran towards the likeliest neighbouring minima. A saddle was sought at each hump, and any that converged was relaxed down both sides, until saddles, or NEBs with no hump, joined the two ends, or a few rounds had run. The lowest hops found are given, with each sort of end in turn. Rates are from harmonic transition-state theory with quantum modes and no thermal expansion, times Skodje and Truhlar's tunnelling factor for a parabolic barrier. A prefactor is one saddle's rate divided by exp(−barrier/kT), so it includes the zero-point energy, which the barrier leaves out. Every method's rate has r²SCAN's prefactor, in which any other mode within 15 cm⁻¹ of zero counts as 15. The modes are the whole cell's, at the lower cutoff. Structures and charges are r²SCAN's. A way that was still unjoined after a few rounds of NEBs was dropped, unless those put it under every joined hop, in which case more were run. In, Ga and Zn count as bonded to O, F or N within 2.65, 2.35 and 2.5 Å, and to Cl within 0.35 more. Two anions are bonded within 2.1 Å, or 2.3 with Cl. A metal's count of O leaves out an added O₂. Its bond to O is broken or made if it passes that length by 0.15 Å on both sides.", "film's_making": "The film is modelled by 8 cubic, periodic and stoichiometric cells of 168 atoms, with no surface and no hydrogen of their own. A learned potential cooled each from a melt, at 30 K/ps from 1,900 to 700 K, at no pressure. Most compositions were cooled more slowly, but those like this one then tend to crystallise. r²SCAN relaxed the cells to zero pressure, though a cube keeps a shear stress of about 1 GPa, and aged them: it put a vacancy (neutral, and +2) or a proton at each O, or a hydride beside each metal atom, relaxed, undid that and relaxed again, and kept any form that was over 0.04 eV lower with no O–O or metal–metal bond. A wider search can still find lower ones. A sputtered or ALD film isn't made so, and its structure may differ.", "known_errors": "At 14 sites of seven such defects in two compositions, r²SCAN's search was repeated with about twice the starts and paths. Two, of F and Cl in an O's place, found lower starts and hadn't ended. Of the others' 14 lowest barriers, eight stayed within 0.05 eV, and six fell, by 3 to 23%, so a lower hop is often missed. Converged again in cells four times as large, in r²SCAN at the lower cutoff, 13 barriers moved by 0.06 eV (root mean square; 4% of their mean), and one of them by about 20%. Another, which moves 26 atoms, didn't converge there. At the same structures, 94 r²SCAN barriers, none of them O₂'s, differed in VASP by 0.05 eV (root mean square; 4% of their mean), and the oxide ion's by 9%. Against the RPA at the same structures, 131 barriers of F, Cl, N₂ and the oxide ion differed by 8% in r²SCAN, 4% in HSE06, 5% in DD-PBE0 and 14% in HISS (root mean squares, over their mean of 1.3 eV). These defects' prefactors weren't tested, and nor was the harmonic approximation.", "lab_check": "We know of no measured barrier or rate that is surely this defect's, so these values are unchecked.", "cell": {"atoms": "In48 Zn24 O96", "side_Å": 13.01, "film's_density_g/cm³": 6.48}, "site": "cell 7, site 121, an O that was chosen beside its cell's widest void, though its defect then led to a lower form of the cell", "charges": [{"charge": "0", "start": {"it_is": "an N₂ molecule", "bonds": ["N–N at 1.096 Å"], "its_anions": [{"atom": "N", "its_metals_(and_how_many_O_each_has)": "none", "Bader_charge_e": -0.06}, {"atom": "N", "its_metals_(and_how_many_O_each_has)": "Zn at 2.44 Å (4 O)", "Bader_charge_e": -0.05}]}, "search": "12 relaxations at neighbouring places, 19 NEBs and 17 saddles, some of which may be the same", "hops": [{"hop": "N₂ moves to another place", "its_move_Å": 3.85, "saddles_on_the_way": 5, "film's_change": {"furthest_move": "N by 3.94 Å", "move_over_0.5_Å": "2 N, 10 O, 2 In and 3 Zn", "bonds_broken": "2 In–O and 5 Zn–O", "bonds_made": "2 In–O and 3 Zn–O"}, "saddle": {"its_unstable_mode_moves_most": "N", "bonds": ["N–N at 1.102 Å"], "its_anions": [{"atom": "N", "its_metals_(and_how_many_O_each_has)": "none", "Bader_charge_e": -0.03}, {"atom": "N", "its_metals_(and_how_many_O_each_has)": "Zn at 2.50 Å (3 O)", "Bader_charge_e": -0.08}], "atoms_within_3.5_Å_of_the_moving_N_xyz": "N 0.00 0.00 0.00; N 1.08 0.19 -0.09; Zn 0.29 0.67 2.39; O -1.07 2.29 -0.16; O 1.01 -1.05 2.17; In 0.27 -2.43 -1.17; O -1.25 -1.37 -2.21; O 1.44 -1.02 -2.36; In 0.63 2.67 -1.29; O -0.86 -3.25 0.42; O -0.59 1.84 -2.84", "imaginary_wavenumber_cm⁻¹": 70}, "end": {"it_is": "an N₂ molecule", "bonds": ["N–N at 1.102 Å"], "its_anions": [{"atom": "N", "its_metals_(and_how_many_O_each_has)": "Zn at 2.16 Å (3 O)", "Bader_charge_e": -0.12}, {"atom": "N", "its_metals_(and_how_many_O_each_has)": "none", "Bader_charge_e": -0.02}]}, "end_over_the_start_eV": {"r²SCAN": 0.58, "HSE06": 0.41, "DD-PBE0": 0.42, "HISS": 0.13, "HSE06, relaxed": 0.44}, "barrier_eV": {"r²SCAN": 1.01, "HSE06": 0.81, "DD-PBE0": 0.81, "HISS": 0.48, "HSE06, relaxed": 0.85}, "barrier's_range_across_methods": {"eV": 0.53, "percent_of_their_mean": 67}, "zero-point_change_eV": 0.09, "rates": {"100 °C": {"prefactor_THz": 0.072, "log10_of_the_rate_per_second": {"r²SCAN": -2.8, "HSE06": 0.0, "DD-PBE0": -0.1, "HISS": 4.4, "HSE06, relaxed": -0.6}, "range_in_decades": 7.2}, "250 °C": {"prefactor_THz": 0.11, "log10_of_the_rate_per_second": {"r²SCAN": 1.3, "HSE06": 3.3, "DD-PBE0": 3.2, "HISS": 6.4, "HSE06, relaxed": 2.9}, "range_in_decades": 5.1}, "400 °C": {"prefactor_THz": 0.13, "log10_of_the_rate_per_second": {"r²SCAN": 3.5, "HSE06": 5.1, "DD-PBE0": 5.0, "HISS": 7.5, "HSE06, relaxed": 4.8}, "range_in_decades": 4.0}}, "notes": ["Much of the cell rearranges on the way, so its barrier and prefactor may depend strongly on the cell's size."]}], "barriers_of_the_other_hops_that_were_found,_in_r²SCAN_at_the_lower_cutoff_eV": [1.17, 2.1]}], "note_on_the_runs": "A run of rough relaxations has up to four, with the time of all and the steps of the longest.", "run_times": ["rough r²SCAN relaxations of a search, in our DFT code, 9 runs (170 atoms): 751 to 1,551 s each on 4 vCPUs (AMD EPYC, AMD EPYC 9755).", "rough r²SCAN bands, with their saddles and descents, in our DFT code, 45 runs (170 atoms): 153 to 5,301 s each on 4 vCPUs (AMD EPYC, AMD EPYC 9755, Intel Xeon).", "r²SCAN saddle search and single point, in our DFT code (170 atoms): 837 s on 8 vCPUs (Intel Xeon).", "single points in HSE06, DD-PBE0, HISS, with the search for lower states, in our DFT code, 2 runs (170 atoms): 40 to 50 s each on one H100.", "HSE06 saddle search and single point, in our DFT code (170 atoms): 33 s on one H100.", "r²SCAN relaxation and single point, in our DFT code (170 atoms): 281 s on 8 vCPUs (Intel Xeon).", "HSE06 relaxation and single point, in our DFT code (170 atoms): 33 s on one H100.", "the whole cell's rough r²SCAN force constants, by finite differences, in our DFT code, 3 runs (170 atoms): 200 to 226 s each on one H100.", "single points in r²SCAN, HSE06, DD-PBE0, HISS, with the search for lower states, in our DFT code, 2 runs (170 atoms): 41 to 46 s each on one H100."]}